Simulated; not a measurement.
{"formula": "Hf2Pd2Ge", "space_group": "P4/mbm", "property": "plasma frequency and Fermi velocity", "method": {"name": "r²SCAN", "program": "The DFT code and BoltzTraP2 26.3.1", "known_error": "In our tests on 28 metals, its plasma frequencies missed the measured ones by 13% in the median and were mostly too high, most of all in the magnets Fe and FeSn, at 1.7 and 2.6 times the measured."}, "notes": ["BoltzTraP2 interpolated the bands from 130 irreducible k-points. The sums over the Fermi surface are at 300 K, without spin–orbit coupling. The plasma frequency is Drude's, unscreened. All electrons are taken to have one mean free path λ, which isn't calculated. Correlations that make electrons heavier are left out."], "structure": {"cell": {"a": 7.202, "c": 3.48}, "sites": [["Hf", "4g", 0.1709, 0.6709, 0], ["Pd", "4h", 0.3691, 0.8691, 0.5], ["Ge", "2b", 0, 0, 0.5]], "relaxed_in": "r²SCAN", "starting_structure": "a guess, made by putting other elements into a known structure and scaling its cell"}, "values": {"plasma_frequency_eV": 4.03, "rms_fermi_velocity_1e5_m_per_s": 5.71, "resistivity_times_mean_free_path_1e-16_ohm_m2": 17.6, "lowest_plasma_frequency_eV": 2.66, "highest_plasma_frequency_eV": 5.89, "resistivity_times_mean_free_path_along_best_axis_1e-16_ohm_m2": 8.44, "resistivity_times_mean_free_path_along_worst_axis_1e-16_ohm_m2": 38.5}, "ground_state": {"method": "r²SCAN", "program": "dft", "energy_above_hull_meV_per_atom": 247, "magnetic_order": "none"}, "notes_on_the_results": {"notes": ["The plasma frequency is 2.66 eV in the ab plane and 5.89 along c, with a root mean square of 4.03. On their own k-mesh, these sums have 0.34 states per eV and atom at the Fermi level.", "The resistivity times λ is 38.5 × 10⁻¹⁶ Ω m² in the ab plane and 8.44 along c, with a harmonic mean of 17.6."]}, "run_times": {"this_property": ["r²SCAN single point with band energies (10 atoms, 252 k-points, bands at 54 k-points): 41 s on 4 vCPUs (Intel Xeon).", "r²SCAN single point with band energies, 2 runs (10 atoms, 252 k-points): 18 s (bands at 130 k-points) and 20 s (bands at 320 k-points) on 16 vCPUs (Intel Xeon).", "BoltzTraP2, band interpolation and Boltzmann transport, 2 runs (10 atoms, 7 bands): 3 s (130 irreducible k-points) and 4 s (54 irreducible k-points) on 4 vCPUs (AMD EPYC).", "Together these used 13 vCPU-minutes."]}}